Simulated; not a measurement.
{"formula": "FrCuCoS2", "space_group": "I-4m2", "property": "orbital make-up of the electronic states", "method": {"name": "r²SCAN, with Löwdin's projections of the states", "program": "our DFT code", "known_error": "In our tests on 61 crystals, our DFT code and VASP agreed within 0.05 eV on a centre and 1 point on a share nine times in ten, but another choice of orbitals often changes a share by 10 to 60% of itself, and typically moves a centre by 0.1 eV, or by 0.3 for an early metal's d and 0.7 for a metal's p."}, "notes": ["Our DFT code projects the states on free atoms' orbitals, made orthogonal by Löwdin's method, and our own script averages over energy, so counts and shares are approximate.", "A shell's centre is the mean energy of the middle 80% of its filled states, over all its element's atoms, and its marks are the means around their 10% and 90% points. Its count includes its share of the bonds, so a formally empty shell has one too.", "Energies are from the valence-band top, and states are counted down to −12 eV, or −17 for S 3p. A shell may have gaps between its marks, so its centre is a mean and needn't be a level. Weight in a distant band can pull a mark far out, and the centre too.", "The shares of the highest filled and the lowest empty state are means over any states that are degenerate with them. Those within 0.3 eV can differ, since a flatter band nearby can outweigh that state.", "The rest of the states lies in shells that aren't named, such as most elements' outer s, or in no orbital, as between the atoms. Most metals' empty p shells aren't projected on, so their neighbours' counts and shares take in part of that weight.", "The values leave out spin–orbit coupling.", "The remaining notes are on the crystal's structure and ground state.", "Nearly all the compounds of Fr from which the hull is built are copies of like elements' compounds, so a missing competing phase is likelier than usual.", "r²SCAN's large moments can open a gap in a chalcogenide or pnictide of Fe, Co or Ni that is really a metal, as FeSe is, though a real gap may also be over twice as wide.", "r²SCAN can choose the wrong magnetic order, or give one to a crystal that really has none."], "structure": {"cell": {"a": 3.991, "c": 14.271}, "sites": [["Fr", "2a", 0, 0, 0], ["Cu", "2c", 0, 0.5, 0.25], ["Co", "2d", 0, 0.5, 0.75], ["S", "4e", 0, 0, 0.3371]], "relaxed_in": "r²SCAN", "starting_structure": "a guess, made by putting other elements into another crystal's structure, with its cell estimated from like compounds, by learned potentials and a fit to DFT's volumes"}, "values": {"filled_shells": {"Cu 3d": {"electrons_per_atom": 9.7, "centre_eV": -2.2, "lower_mark_eV": -4.1, "upper_mark_eV": -0.8}, "Co 3d": {"electrons_per_atom": 7.5, "centre_eV": -2.7, "lower_mark_eV": -4.9, "upper_mark_eV": -0.6}, "S 3p": {"electrons_per_atom": 5.1, "centre_eV": -3.85, "lower_mark_eV": -5.7, "upper_mark_eV": -0.9}}, "shares_within_0.3_eV_of_the_valence_band_top_percent": {"Co 3d": 39, "S 3p": 33, "Cu 3d": 25, "the rest": 3}, "shares_within_0.3_eV_of_the_conduction_band_bottom_percent": {"Co 3d": 70, "S 3p": 13, "Cu 3d": 4, "the rest": 13}, "shares_of_the_highest_filled_state_percent": {"S 3p": 40, "Co 3d": 33, "Cu 3d": 26, "the rest": 1}, "shares_of_the_lowest_empty_state_percent": {"Co 3d": 62, "S 3p": 8, "the rest": 30}}, "ground_state": {"method": "r²SCAN", "program": "our DFT code", "energy_above_hull_meV_per_atom": 1, "magnetic_order": "antiferromagnetic"}, "run_times": {"this_property": ["Our DFT code, r²SCAN single point with density of states (10 atoms, 180 k-points, 1,210-point k-mesh for the density of states, spin-polarised): 1.9 min on 16 vCPUs (Intel Xeon)."]}}